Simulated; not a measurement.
{"film": "amorphous InGaZnO₄", "defect": "one H in an oxygen vacancy", "series": "Single H atoms in oxygen vacancies in amorphous InGaZnO₄, from site to site", "method": "Plane-wave PAW DFT in our DFT code, at the one k-point (¼, ¼, ¼) and at the film's own fixed lattice. r²SCAN found the structures, with the middle of a smooth cutoff at 330 eV in the searches and then at 540 eV. HSE06, DD-PBE0 and HISS are single points at those structures, at 510 eV. DD-PBE0 has 1/ε∞ = 0.276 of exact exchange, by the film's calculated ε∞, and HISS is a double range-separated hybrid. An even number of electrons was relaxed without spin, and then tested for a lower magnetic state in r²SCAN, but in the hybrids only at saddles with a narrow gap. \"HSE06, relaxed\" is no single point, but has each structure converged again in HSE06. At each charge DFT relaxed starting structures about the site, and for a full shell that stayed there a learned potential proposed more. The lowest form at the site was taken, which needn't be the lowest in the cell. Where hops were searched, it then settled, step by step, into any lower minimum that it reaches with its electrons kept, either over less than 0.2 eV or, if that minimum is no hop away, by a way no higher than its lowest hop. Values are for the settled form unless they say otherwise. Only forms with the H on metal were searched, and a hydroxyl beside trapped electrons may lie lower. Further electrons count as the defect's if a metal within 4.2 Å of the H has a good share of them, so their trap may be a new bond beside it. Some starts at −1 moved metals or an O by 1 to 3 Å to make room for one, and how fast such a form arises is unknown. The learned potential followed up only the first round of those starts, and only where that gave a new or lower form. A hop moves an O or H by over 1.5 Å to another site, or changes what an H is bonded to. It keeps any trapped electrons at every minimum and saddle on its way, and in r²SCAN has a barrier back of at least 0.15 eV. Its barrier is r²SCAN's highest saddle over the start, with no zero-point energy or correction for images. Where it has several, those within 0.1 eV of that one were tested too, and some lower ones, as where its prefactor is large. Its rate adds the waiting time over any of them that lengthens the wait by a quarter or more in some method. An untested one may still be the slowest. A rate is along that one way, and counts no time in any minimum but the start. A hop's end may fall further. A single hop may be undone, so these aren't the activation energies of diffusion. Climbing-image nudged elastic bands (NEBs) ran towards the likeliest neighbouring minima. A saddle was sought at each hump, and any that converged was relaxed down both sides, until saddles, or NEBs with no hump, joined the two ends, or a few rounds had run. The lowest hops found are given, with each sort of end in turn. Rates are from harmonic transition-state theory with quantum modes and no thermal expansion, times Skodje and Truhlar's tunnelling factor for a parabolic barrier. A prefactor is one saddle's rate divided by exp(−barrier/kT), so it includes the zero-point energy, which the barrier leaves out. Every method's rate has r²SCAN's prefactor, in which any other mode within 15 cm⁻¹ of zero counts as 15. The modes are the whole cell's, at the lower cutoff. Structures and charges are r²SCAN's. In, Ga and Zn count as bonded to O within 2.65, 2.35 and 2.5 Å, and to H within 2.45, 2.2 and 2.25. A bond to O is broken or made if it passes that by 0.15 Å on both sides. Coordinates are in Å from the O, the vacant site, the H or the middle of two H.", "film's_making": "The film is modelled by 8 cubic, periodic and stoichiometric cells of 168 atoms, with no surface and no hydrogen of their own. A learned potential cooled each from a melt, at 10 K/ps from 1,900 to 700 K, at no pressure. r²SCAN relaxed the cells to zero pressure, though a cube keeps a shear stress of about 1 GPa, and aged them: it put a vacancy (neutral, and +2) or a proton at each O, or a hydride beside each metal atom, relaxed, undid that and relaxed again, and kept any form that was over 0.04 eV lower with no O–O or metal–metal bond. A wider search can still find lower ones. A sputtered or ALD film isn't made so, and its structure may differ.", "known_errors": "At 34 sites r²SCAN's search was repeated with twice the effort and another seed. Of their 50 lowest barriers, 37 stayed within 0.05 eV. The rest moved by a median of 24%, and three several-fold, mostly as the defect began in another form. At the full cutoff and with opposite finite differences, 12 hops' r²SCAN prefactors moved by 0.08 of a decade (root mean square; 20%), but the harmonic approximation itself wasn't tested. Converged again in cells eight times as large, in r²SCAN at the lower cutoff, 61 barriers moved by 0.10 eV (root mean square; 12% of their mean), and most where the defect rearranges the film widely. Nine more had saddles whose filled level lay over r²SCAN's conduction edge or within 0.3 eV of it, and at least four of those ionised. Even with their electrons kept at the defect, the nine fell by 25% on average (17% in HSE06 at those structures), and two by over 75%. At the same structures, 31 r²SCAN barriers differed in VASP by 0.05 eV (root mean square; 6%). Against the RPA at the same structures, 36 barriers of defects with H were on average 12% lower in r²SCAN, and 7 to 8% in HSE06 and DD-PBE0, while HISS's scattered by 12%. For 24 of bare vacancies, the root mean square difference was 5% in HSE06 and DD-PBE0, 10% in r²SCAN and 14% in HISS.", "lab_check": "We found no measured barrier or rate that is known to be this defect's, so these values are unchecked. Models of films' anneals and transistors' drift that were built on like calculations have missed their tests against measurements.", "cell": {"atoms": "In24 Ga24 Zn24 O96", "side_Å": 12.93, "film's_density_g/cm³": 5.84}, "site": "cell 1, site 97 (InGa2Zn), an O that was chosen at random, apart from its cell's others, but its defect then led to a lower form of the cell, in which it needn't be a typical one", "charges": [{"charge": "+1", "start": {"vacant_O_site_in_the_perfect_film": {"its_metals_(and_how_many_O_each_has)": "Ga at 1.92 Å (4 O), Zn at 2.00 Å (4 O), Ga at 2.11 Å (6 O), In at 2.25 Å (6 O)", "Bader_charge_e": -1.32, "electron's_potential_energy_over_the_mean_at_O_eV": -0.17}, "hydrogen_is": "H on metal", "hydrogen": [{"nearest_O_Å": 2.631, "its_metals": "Ga at 1.79 Å (4 O), Zn at 1.88 Å (3 O)", "Bader_charge_e": -0.51}]}, "search": "36 relaxations at neighbouring places, 21 NEBs and 27 saddles", "ionising": "It can give electrons to the conduction band, as it becomes a hydroxyl. In r²SCAN the lowest such way found has its top 1.31 eV over the start. That is only an upper bound, and has no rate, since the band lies well over its true edge at this k-point.", "hops": [{"hop": "H moves among the metals", "saddles_on_the_way": 1, "H_moves_Å": [1.54], "film's_change": {"furthest_move": "O by 1.50 Å", "move_over_0.5_Å": "3 O, 1 Ga, 2 Zn and 1 In", "bonds_broken": "1 In–O and 3 Ga–O", "bonds_made": "2 In–O and 2 Zn–O"}, "saddle": {"its_unstable_mode_moves_most": "O", "hydrogen": [{"nearest_O_Å": 2.503, "its_metals": "Ga at 1.70 Å (4 O), Ga at 1.78 Å (3 O)", "Bader_charge_e": -0.47}], "moving_O's_metals": "Ga at 1.84 Å (3 O), In at 2.19 Å (6 O), In at 2.22 Å (5 O), Ga at 2.34 Å (4 O)", "atoms_within_3.5_Å_of_the_moving_O_xyz": "O 0.00 0.00 0.00; Ga -0.87 -0.78 -1.42; In -0.64 0.05 2.10; In 2.21 0.16 0.19; Ga 0.10 1.79 -1.50; H -1.23 0.86 -2.00; O 1.54 2.14 -0.43; O 1.49 0.54 2.32; O 2.17 -1.49 -1.10; O -2.40 -1.56 -0.92; O 0.09 -1.30 -2.91; O -2.70 0.00 1.78; O -0.62 2.16 2.35; O -0.31 -1.97 2.74", "imaginary_wavenumber_cm⁻¹": 91}, "end": {"hydrogen_is": "H on metal", "hydrogen": [{"nearest_O_Å": 2.639, "its_metals": "Ga at 1.59 Å (3 O), Ga at 1.92 Å (3 O)", "Bader_charge_e": -0.43}]}, "end_over_the_start_eV": {"r²SCAN": 0.44, "HSE06": 0.54, "DD-PBE0": 0.55, "HISS": 0.59, "HSE06, relaxed": 0.55}, "barrier_eV": {"r²SCAN": 0.67, "HSE06": 0.78, "DD-PBE0": 0.8, "HISS": 0.92, "HSE06, relaxed": 0.78}, "barrier's_range_across_methods": {"eV": 0.25, "percent_of_their_mean": 32}, "zero-point_change_eV": -0.04, "rates": {"100 °C": {"prefactor_THz": 47.0, "log10_of_the_rate_per_second": {"r²SCAN": 4.7, "HSE06": 3.2, "DD-PBE0": 2.9, "HISS": 1.3, "HSE06, relaxed": 3.2}, "range_in_decades": 3.4, "H's_rate_over_D's": 0.8}, "250 °C": {"prefactor_THz": 48.0, "log10_of_the_rate_per_second": {"r²SCAN": 7.3, "HSE06": 6.2, "DD-PBE0": 6.0, "HISS": 4.8, "HSE06, relaxed": 6.2}, "range_in_decades": 2.4, "H's_rate_over_D's": 0.9}, "400 °C": {"prefactor_THz": 48.0, "log10_of_the_rate_per_second": {"r²SCAN": 8.7, "HSE06": 7.9, "DD-PBE0": 7.7, "HISS": 6.8, "HSE06, relaxed": 7.9}, "range_in_decades": 1.9, "H's_rate_over_D's": 0.9}}}, {"hop": "from H on metal to a hydroxyl", "saddles_on_the_way": 3, "H_moves_Å": [3.08], "film's_change": {"furthest_move": "Ga by 1.20 Å", "move_over_0.5_Å": "1 Ga, 1 Zn, 2 O and 1 In", "bonds_broken": "3 In–O and 2 Ga–O", "bonds_made": "1 Ga–O and 2 Zn–O"}, "saddle": {"its_unstable_mode_moves_most": "H", "hydrogen": [{"nearest_O_Å": 1.403, "next_O_Å": 2.6, "between_those_O_Å": 3.5, "nearest_O's_metals": "Zn at 1.94 Å (5 O), Ga at 1.96 Å (5 O), Ga at 1.98 Å (5 O)", "its_metals": "Ga at 1.75 Å (3 O)", "Bader_charge_e": 0.06}], "atoms_within_3.5_Å_of_the_moving_H_xyz": "H 0.00 0.00 0.00; O 1.10 -0.75 -0.45; Ga -1.23 0.58 1.10; Ga 1.45 0.71 -1.70; Zn 0.10 -2.06 -1.48; O 0.09 1.07 2.37; O -1.77 -1.54 -1.34; O 1.87 1.93 -0.31; O -0.02 0.02 -2.71; Ga 1.14 2.22 1.38; O -2.19 -0.88 1.70; In -2.08 0.37 -2.25; Ga 3.01 -1.25 -0.29; In -2.53 -2.39 0.35", "imaginary_wavenumber_cm⁻¹": 1227}, "end": {"hydrogen_is": "a hydroxyl", "hydrogen": [{"nearest_O_Å": 0.968, "next_O_Å": 2.23, "between_those_O_Å": 2.61, "nearest_O's_metals": "Zn at 1.97 Å (5 O), Ga at 1.97 Å (5 O), Ga at 2.30 Å (5 O)", "Bader_charge_e": 0.61}], "trapped_electrons": {"of_the_highest_filled_level": "Ga with 3 O has 24% (and gains 0.78 e), In with 4 O has 13% (and gains 0.39 e)", "closest_of_those_metals": "Ga–In at 2.76 Å, against 3.42 in the perfect film"}}, "end_over_the_start_eV": {"r²SCAN": 0.02, "HSE06": -0.07, "DD-PBE0": -0.08, "HISS": -0.07, "HSE06, relaxed": -0.08}, "barrier_eV": {"r²SCAN": 1.38, "HSE06": 1.43, "DD-PBE0": 1.46, "HISS": 1.58, "HSE06, relaxed": 1.43}, "barrier's_range_across_methods": {"eV": 0.2, "percent_of_their_mean": 14}, "zero-point_change_eV": -0.04, "rates": {"100 °C": {"prefactor_THz": 81.0, "log10_of_the_rate_per_second": {"r²SCAN": -4.7, "HSE06": -5.5, "DD-PBE0": -5.8, "HISS": -7.4, "HSE06, relaxed": -5.4}, "range_in_decades": 2.7, "H's_rate_over_D's": 2.9}, "250 °C": {"prefactor_THz": 35.0, "log10_of_the_rate_per_second": {"r²SCAN": 0.3, "HSE06": -0.3, "DD-PBE0": -0.5, "HISS": -1.6, "HSE06, relaxed": -0.2}, "range_in_decades": 1.9, "H's_rate_over_D's": 1.9}, "400 °C": {"prefactor_THz": 27.0, "log10_of_the_rate_per_second": {"r²SCAN": 3.1, "HSE06": 2.7, "DD-PBE0": 2.5, "HISS": 1.6, "HSE06, relaxed": 2.7}, "range_in_decades": 1.5, "H's_rate_over_D's": 1.6}}}, {"hop": "from H on metal to a hydroxyl", "saddles_on_the_way": 1, "H_moves_Å": [2.23], "film's_change": {"furthest_move": "Ga by 1.31 Å", "move_over_0.5_Å": "1 Ga and 2 O", "bonds_broken": "1 In–O and 2 Ga–O", "bonds_made": "1 Ga–O and 1 Zn–O"}, "saddle": {"its_unstable_mode_moves_most": "H", "hydrogen": [{"nearest_O_Å": 1.352, "next_O_Å": 2.49, "between_those_O_Å": 3.02, "nearest_O's_metals": "Zn at 2.01 Å (5 O), In at 2.10 Å (5 O), In at 2.24 Å (5 O)", "its_metals": "Ga at 1.70 Å (3 O), In at 2.18 Å (5 O)", "Bader_charge_e": -0.01}], "atoms_within_3.5_Å_of_the_moving_H_xyz": "H 0.00 0.00 0.00; O -0.38 -1.08 -0.71; Ga 0.92 0.28 1.40; In -0.75 0.78 -1.89; O 2.44 -0.47 0.18; Zn 1.50 -1.75 -0.99; O -0.04 -1.01 2.32; In -1.27 -2.01 0.95; O 1.35 0.28 -2.18; O -2.52 1.25 -0.87; O -2.94 -0.46 1.10; Ga 2.78 1.01 -1.16; Ga -2.76 1.53 1.01; O -1.35 2.43 1.87; O 1.81 1.19 2.73", "imaginary_wavenumber_cm⁻¹": 1316}, "end": {"hydrogen_is": "a hydroxyl", "hydrogen": [{"nearest_O_Å": 0.979, "next_O_Å": 2.08, "between_those_O_Å": 2.79, "nearest_O's_metals": "Zn at 2.10 Å (4 O), In at 2.11 Å (4 O), In at 2.39 Å (5 O)", "Bader_charge_e": 0.55}], "trapped_electrons": {"of_the_highest_filled_level": "Ga with 3 O has 19% (and gains 0.70 e), Zn with 3 O has 15% (and gains 0.39 e), In with 5 O has 5% (and gains 0.15 e)", "closest_of_those_metals": "Ga–Zn at 2.47 Å, against 3.25 in the perfect film"}}, "end_over_the_start_eV": {"r²SCAN": 0.72, "HSE06": 0.63, "DD-PBE0": 0.63, "HISS": 0.7, "HSE06, relaxed": 0.62}, "barrier_eV": {"r²SCAN": 1.67, "HSE06": 1.8, "DD-PBE0": 1.86, "HISS": 2.07, "HSE06, relaxed": 1.8}, "barrier's_range_across_methods": {"eV": 0.41, "percent_of_their_mean": 22}, "zero-point_change_eV": -0.05, "rates": {"100 °C": {"prefactor_THz": 260.0, "log10_of_the_rate_per_second": {"r²SCAN": -8.1, "HSE06": -10.0, "DD-PBE0": -10.7, "HISS": -13.6, "HSE06, relaxed": -9.9}, "range_in_decades": 5.5, "H's_rate_over_D's": 3.2}, "250 °C": {"prefactor_THz": 94.0, "log10_of_the_rate_per_second": {"r²SCAN": -2.1, "HSE06": -3.4, "DD-PBE0": -3.9, "HISS": -6.0, "HSE06, relaxed": -3.4}, "range_in_decades": 3.9, "H's_rate_over_D's": 1.9}, "400 °C": {"prefactor_THz": 69.0, "log10_of_the_rate_per_second": {"r²SCAN": 1.4, "HSE06": 0.3, "DD-PBE0": -0.1, "HISS": -1.7, "HSE06, relaxed": 0.4}, "range_in_decades": 3.0, "H's_rate_over_D's": 1.6}}}, {"hop": "H moves among the metals", "saddles_on_the_way": 1, "H_moves_Å": [3.54], "film's_change": {"furthest_move": "Zn by 0.67 Å", "move_over_0.5_Å": "1 Zn", "bonds_made": "1 Ga–O and 1 Zn–O"}, "saddle": {"its_unstable_mode_moves_most": "H", "hydrogen": [{"nearest_O_Å": 2.281, "its_metals": "Ga at 1.61 Å (4 O)", "Bader_charge_e": -0.44}], "atoms_within_3.5_Å_of_the_moving_H_xyz": "H 0.00 0.00 0.00; Ga -0.66 1.37 0.54; O 0.11 1.75 -1.46; O -0.80 -2.14 -0.56; O -1.79 0.15 1.54; O 1.28 -1.78 1.06; Ga -2.08 -1.29 0.44; Ga 1.06 -2.09 -0.86; In 1.63 0.04 1.92; Ga -0.23 0.26 -2.56; O 0.74 2.00 1.59; O 1.24 -0.81 -2.26; Ga 1.99 1.80 -1.19; O 2.85 0.71 0.04; O -1.66 2.92 0.22", "imaginary_wavenumber_cm⁻¹": 214}, "end": {"hydrogen_is": "H on metal", "hydrogen": [{"nearest_O_Å": 2.298, "its_metals": "Ga at 1.71 Å (4 O), In at 1.79 Å (5 O)", "Bader_charge_e": -0.44}]}, "end_over_the_start_eV": {"r²SCAN": 2.1, "HSE06": 2.21, "DD-PBE0": 2.26, "HISS": 2.51, "HSE06, relaxed": 2.2}, "barrier_eV": {"r²SCAN": 2.54, "HSE06": 2.58, "DD-PBE0": 2.6, "HISS": 2.71, "HSE06, relaxed": 2.57}, "barrier's_range_across_methods": {"eV": 0.17, "percent_of_their_mean": 7}, "zero-point_change_eV": 0.01, "rates": {"100 °C": {"prefactor_THz": 19.0, "log10_of_the_rate_per_second": {"r²SCAN": -21.0, "HSE06": -21.5, "DD-PBE0": -21.8, "HISS": -23.3, "HSE06, relaxed": -21.5}, "range_in_decades": 2.3, "H's_rate_over_D's": 0.9}, "250 °C": {"prefactor_THz": 26.0, "log10_of_the_rate_per_second": {"r²SCAN": -11.0, "HSE06": -11.4, "DD-PBE0": -11.6, "HISS": -12.7, "HSE06, relaxed": -11.4}, "range_in_decades": 1.6, "H's_rate_over_D's": 1.0}, "400 °C": {"prefactor_THz": 29.0, "log10_of_the_rate_per_second": {"r²SCAN": -5.5, "HSE06": -5.8, "DD-PBE0": -6.0, "HISS": -6.8, "HSE06, relaxed": -5.8}, "range_in_decades": 1.3, "H's_rate_over_D's": 1.0}}}]}], "note_on_the_runs": "A run of rough relaxations has up to four, with the time of all and the steps of the longest.", "run_times": ["rough r²SCAN relaxations of a search, in our DFT code, 9 runs (168 atoms): 281 to 540 s each on 8 vCPUs (AMD EPYC).", "rough r²SCAN bands, with their saddles and descents, in our DFT code, 21 runs (168 atoms): 242 to 2,207 s each on 8 vCPUs (AMD EPYC).", "r²SCAN saddle search and single point, in our DFT code, 5 runs (168 atoms): 234 to 631 s each on 8 vCPUs (AMD EPYC, Intel Xeon).", "single points in HSE06, DD-PBE0, HISS, with the search for lower states, in our DFT code, 2 runs (168 atoms): 42 to 58 s each on one H100.", "HSE06 saddle search and single point, in our DFT code (168 atoms): 30 s on one H100.", "r²SCAN relaxation and single point, in our DFT code, 4 runs (168 atoms): 209 to 670 s each on 8 vCPUs (AMD EPYC, Intel Xeon).", "HSE06 relaxation and single point, in our DFT code (168 atoms): 28 s on one H100.", "the whole cell's rough r²SCAN force constants, by finite differences, in our DFT code, 4 runs (168 atoms): 172 to 214 s each on one H200.", "the whole cell's rough r²SCAN force constants, by finite differences, in our DFT code (168 atoms): 191 s on one H100.", "single points in HSE06, DD-PBE0, HISS, with the search for lower states, in our DFT code, 6 runs (168 atoms): 39 to 101 s each on one H200.", "HSE06 saddle search and single point, in our DFT code, 3 runs (168 atoms): 26 to 33 s each on one H200.", "HSE06 relaxation and single point, in our DFT code, 3 runs (168 atoms): 22 to 25 s each on one H200."]}